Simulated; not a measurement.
{"material": "Im-3m V(110) on I4/mmm Pr₂O₂Te(103)", "family": "metals on semiconductors and insulators", "design": {"substrate": "Pr2O2Te", "film": "V", "fit": 1}, "method": "One abrupt interface between two stoichiometric slabs in vacuum, at 0 K, with the film strained to the substrate. Indices are on the axes of each space group's standard setting. Each crystal was relaxed beforehand in r²SCAN+rVV10 in VASP. The learned potential PET-MAD ranked its faces and endings, and with D3 chose the arrangement, and but for magnetic metals and some other magnets set the film's thinning and inner displacements and each slab's far face, which DFT holds as they are. r²SCAN+rVV10 in our DFT code (PAW, 480 eV, dipole correction) relaxed up to 6 Å on each side of the interface, and the same atoms of each slab alone, for up to three pairs of endings. The values are those of the pair with the highest work of separation less the cost of its two cuts, which is the potential's less what the bare slabs gain in DFT. Band edges are those of the unstrained bulk crystals in HSE06, plus any spin–orbit shift from r²SCAN in VASP, lined up by the atoms' potentials in each slab's middle, and followed to the interface along any field there.", "check_against_measurements": {"summary": "The barriers were compared with published measurements on 249 pairs, whatever face was measured and with a pair's two barriers related by its measured gap, and were 0.45 eV off for electrons and 0.53 for holes (root mean square), with the largest misses on wide gaps. Their differences between two substrates under one metal beat predicting none, though for electrons only narrowly without the gaps of over 5 eV, but those between two metals on one substrate didn't: they were 0.44 eV off against 0.38, though 70% of those measured at 0.2 eV or more had the right sign. The works were compared with those of 62 pairs, mostly from liquid drops on ceramics or glass and then raised by 28% (the median by which the solid metals' calculated surface energies exceed their liquids' measured surface tensions), and were 0.76 J/m² too high on average, most of all on nitrides, SiC and diamond, and their differences were worse than predicting none (1.04 against 0.54 J/m²). The dipole is unchecked. Where two metals' barriers were calculated to differ by 0.65 eV or more, the measured difference was typically a third of that, so a ranking of metals is the calculation's, and may not hold in real contacts. The 25 electron barriers that were calculated at 0.6 eV or less, with 1.5 eV or more for holes, were 0.5 eV too low on average. About a fifth of the library was added after this comparison: most of its magnets, ordered alloys and semimetals, every crystal of over 24 atoms, and those with Pr, Nd or a noble gas. Eleven electron barriers with those metals, seven of them Cr's, were then 0.77 eV off, or 0.43 without Cr on BN, which was 2.2 eV too low. Three more were stopped unfinished.", "properties": {"electron barrier": {"bar": "missed, with an error in a change of substrate of 0.63 eV, against a bar of 0.40 and 1.31 for predicting no change", "least_change_taken_as_resolved": "0.65 eV"}, "hole barrier": {"bar": "missed, with an error in a change of substrate of 0.80 eV, against a bar of 0.40 and 1.71 for predicting no change", "least_change_taken_as_resolved": "0.8 eV"}}, "failed": {"a barrier's change between two metals on one substrate": "an error of 0.44 eV, against a bar of 0.40 and 0.38 for predicting no change", "work of separation": "an error in a change of 1.04 J/m², against a bar of 0.45 and 0.54 for predicting no change"}}, "known_limit": "Against measurements of liquid metals on crystals with a gap, this method's works of separation did worse than predicting no change. They are those of ideal, clean faces, and can be many times the measured ones, above all on diamond, SiC and nitrides.", "warnings": ["V is taken to have no magnetic order, and so has no spin here, whether or not r²SCAN would give it a moment.", "The 4f electrons of Pr are held in the core, as for a trivalent atom, by pslibrary's PAW files with an added f projector that was set by agreement with VASP.", "In real Pr₂O₂Te, 4f levels can lie inside this gap, which may then be narrower, and neither code has them.", "Nothing tests how far the two crystals would react in time, or whether this interface could be grown. Other faces, endings or oxygen contents can give very different values."], "substrate": {"formula": "Pr2O2Te", "space_group": "I4/mmm", "lattice_lengths_A": [4.078, 4.078, 12.969], "face": "(103)", "cells_in_the_ending": 1, "outer_planes_before_relaxing": "O, Pr₂Te at 0.7 Å, O at 1.5 Å, O at 3.0 Å", "on_the_relaxed_bare_face": "each element's outermost atom lies at a depth of 0.0 Å for O, 0.7 Å for Te and 0.7 Å for Pr", "hse06_gap_eV": 2.25, "r2scan_rvv10_gap_without_spin_orbit_coupling_eV": 2.06, "spin_orbit_coupling_included": true, "bare_ionisation_energy_eV": 4.48, "bare_electron_affinity_eV": 2.23}, "film": {"formula": "V", "space_group": "Im-3m", "lattice_lengths_A": [2.979, 2.979, 2.979], "face": "(110)", "cells_in_the_ending": 1, "outer_planes_before_relaxing": "V, V at 2.1 Å", "note": "The lattice lengths are the unstrained crystal's, and the bare levels the strained film's.", "bare_work_function_eV": 5.05}, "fit": "12 cells of V(110) on 2 of Pr₂O₂Te(103), with [1-10] along [010], in 72.7 Å² and 142 atoms; the film is strained by −0.2% and −3.2% in the plane and +2.8% along its normal", "values": {"electron_barrier_eV": 0.27, "hole_barrier_eV": 1.97, "work_of_separation_J_per_m2": 2.07, "shortest_distance_across_A": 1.88, "interface_dipole_eV": 2.55}, "standard_errors": {}, "definitions": {"electron_barrier_eV": "The substrate's conduction edge less the Fermi level.", "hole_barrier_eV": "The Fermi level less the substrate's valence edge.", "work_of_separation_J_per_m2": "The energy to part the interface into two relaxed slabs, with the film still strained.", "shortest_distance_across_A": "The shortest distance between an atom of the substrate and one of the film.", "interface_dipole_eV": "How far joining raises the film's levels against the substrate's, from where a common vacuum level puts them."}, "search": ["the learned potential PET-MAD, with D3's dispersion, relaxed 32 placings, and has a work of separation of 2.07 J/m² for this one", "Pr₂O₂Te ends, before relaxing and in one cell of its face, in O, Pr₂Te at 0.7 Å, O at 1.5 Å, O at 3.0 Å", "the potential has no spin, and was given La in place of Pr"], "other_endings": [], "bonding": "shortest distance across 1.88 Å (V–O, the film's atom first); contacts within 1.17 times their covalent radii and 0.7 Å of both atoms' shortest: V–O 6.9 per nm² at 1.88–2.45 Å, V–Te 9.6 per nm² at 2.73–3.06 Å, V–Pr 13.8 per nm² at 2.96–3.82 Å", "structure": {"cell_A": [[4.078, 0.0, 0.0], [0.0, 17.83, 0.0], [0.0, 0.0, 46.08]], "symbols": "O Pr Te Pr O O Pr Te Pr O O Pr Te Pr O O Pr Te Pr O O Pr Te Pr O O Pr Te Pr O O Pr Te Pr O O Pr Te Pr O O Pr Te Pr O O Pr Te Pr O O Pr Te Pr O O Pr Te Pr O O Pr Te Pr O O Pr Te Pr O V V V V V V V V V V V V V V V V V V V V V V V V V V V V V V V V V V V V V V V V V V V V V V V V V V V V V V V V V V V V V V V V V V V V V V V V", "substrate_atoms": 70, "positions_from_the_learned_potential_A": [[2.04, 4.01, 7.03], [2.04, 1.74, 7.73], [2.03, 7.85, 7.72], [4.07, 4.88, 7.74], [4.08, 2.65, 8.48], [2.04, 1.31, 9.99], [4.08, 7.92, 10.61], [2.04, 5.05, 10.68], [4.08, 2.17, 10.84], [2.04, 8.82, 11.47], [4.08, 7.44, 12.97], [4.08, 5.18, 13.64], [2.04, 2.28, 13.71], [2.04, 8.3, 13.78], [2.04, 6.04, 14.45], [4.08, 4.64, 15.93], [4.08, 2.38, 16.61], [4.08, 8.4, 16.67], [2.04, 5.5, 16.74], [2.04, 3.24, 17.42], [4.08, 1.84, 18.9], [2.04, 8.5, 19.57], [4.08, 5.6, 19.64], [2.04, 2.7, 19.71], [2.04, 0.44, 20.38], [2.05, 8.01, 21.92], [2.05, 5.72, 22.58], [0.01, 2.76, 22.79], [0.0, 8.89, 22.67], [0.01, 6.67, 23.38], [2.06, 5.26, 24.92], [2.07, 2.97, 25.63], [0.03, 17.56, 26.05], [0.03, 6.2, 25.72], [0.03, 3.85, 26.36], [0.0, 12.92, 7.03], [4.08, 10.66, 7.73], [4.07, 16.77, 7.72], [2.03, 13.79, 7.74], [2.04, 11.56, 8.48], [0.0, 10.22, 9.99], [2.04, 16.83, 10.61], [0.0, 13.97, 10.68], [2.04, 11.08, 10.84], [4.08, 17.73, 11.47], [2.04, 16.35, 12.97], [2.04, 14.09, 13.64], [4.08, 11.19, 13.71], [0.0, 17.21, 13.78], [4.08, 14.95, 14.45], [2.04, 13.55, 15.93], [2.04, 11.29, 16.61], [2.04, 17.31, 16.67], [0.0, 14.41, 16.74], [4.08, 12.15, 17.42], [2.04, 10.75, 18.9], [4.08, 17.41, 19.57], [2.04, 14.51, 19.64], [0.0, 11.61, 19.71], [4.08, 9.36, 20.38], [0.0, 16.93, 21.91], [4.07, 14.63, 22.45], [2.03, 11.72, 22.72], [2.04, 17.8, 22.68], [2.03, 15.52, 23.29], [4.06, 14.01, 24.77], [0.01, 11.81, 25.42], [2.08, 9.23, 25.99], [2.02, 14.93, 25.55], [1.91, 12.76, 26.96], [0.09, 2.29, 39.05], [0.08, 0.8, 37.02], [0.08, 2.29, 34.85], [0.08, 0.76, 32.71], [0.07, 2.31, 30.63], [0.06, 0.95, 28.46], [2.12, 3.77, 39.05], [2.12, 2.29, 37.02], [2.12, 3.78, 34.85], [2.12, 2.27, 32.72], [2.11, 3.8, 30.63], [2.1, 2.37, 28.74], [0.09, 5.26, 39.05], [0.08, 3.77, 37.02], [0.08, 5.26, 34.85], [0.08, 3.77, 32.77], [0.07, 5.26, 30.69], [0.05, 3.82, 28.23], [2.12, 6.74, 39.05], [2.12, 5.26, 37.02], [2.12, 6.75, 34.85], [2.12, 5.26, 32.76], [2.11, 6.78, 30.7], [2.1, 5.28, 28.66], [0.09, 8.23, 39.05], [0.08, 6.75, 37.02], [0.08, 8.23, 34.85], [0.08, 6.79, 32.76], [0.07, 8.29, 30.54], [0.07, 6.7, 28.76], [2.12, 9.72, 39.05], [2.12, 8.23, 37.02], [2.12, 9.72, 34.85], [2.12, 8.3, 32.72], [2.12, 9.73, 30.44], [2.11, 8.09, 28.45], [0.09, 11.2, 39.05], [0.08, 9.72, 37.02], [0.08, 11.21, 34.85], [0.08, 9.77, 32.65], [0.1, 11.19, 30.38], [0.07, 9.62, 28.2], [2.12, 12.69, 39.05], [2.12, 11.2, 37.02], [2.12, 12.69, 34.85], [2.13, 11.22, 32.63], [2.15, 12.69, 30.46], [2.11, 11.2, 28.22], [0.09, 14.17, 39.05], [0.08, 12.69, 37.02], [0.08, 14.18, 34.85], [0.09, 12.69, 32.65], [0.1, 14.17, 30.48], [0.15, 12.72, 28.37], [2.12, 15.66, 39.05], [2.12, 14.17, 37.02], [2.12, 15.66, 34.85], [2.13, 14.17, 32.67], [2.12, 15.69, 30.46], [2.14, 14.15, 28.45], [0.09, 17.15, 39.05], [0.08, 15.66, 37.02], [0.08, 17.15, 34.85], [0.08, 15.64, 32.66], [0.07, 17.15, 30.47], [0.08, 15.74, 28.4], [2.12, 0.8, 39.05], [2.12, 17.15, 37.02], [2.12, 0.81, 34.85], [2.12, 17.11, 32.68], [2.11, 0.77, 30.55], [2.11, 17.29, 28.26]], "relaxed_positions_A": [[2.04, 4.01, 7.03], [2.04, 1.74, 7.73], [2.03, 7.85, 7.72], [4.07, 4.88, 7.74], [4.08, 2.65, 8.48], [2.04, 1.31, 9.99], [4.08, 7.92, 10.61], [2.04, 5.05, 10.68], [4.08, 2.17, 10.84], [2.04, 8.82, 11.47], [4.08, 7.44, 12.97], [4.08, 5.18, 13.64], [2.04, 2.28, 13.71], [2.04, 8.3, 13.78], [2.04, 6.04, 14.45], [4.08, 4.64, 15.93], [4.08, 2.38, 16.61], [4.08, 8.4, 16.67], [2.04, 5.5, 16.74], [2.04, 3.24, 17.42], [4.08, 1.84, 18.9], [2.04, 8.5, 19.57], [4.08, 5.6, 19.64], [2.04, 2.7, 19.71], [2.04, 0.44, 20.38], [2.05, 7.99, 21.89], [2.05, 5.71, 22.62], [0.01, 2.77, 22.7], [0.01, 8.86, 22.67], [0.01, 6.65, 23.37], [2.06, 5.22, 24.89], [2.07, 2.91, 25.66], [0.04, 17.53, 25.98], [0.02, 6.14, 25.72], [0.03, 3.83, 26.3], [0.0, 12.92, 7.03], [4.08, 10.66, 7.73], [4.07, 16.77, 7.72], [2.03, 13.79, 7.74], [2.04, 11.56, 8.48], [0.0, 10.22, 9.99], [2.04, 16.83, 10.61], [0.0, 13.97, 10.68], [2.04, 11.08, 10.84], [4.08, 17.73, 11.47], [2.04, 16.35, 12.97], [2.04, 14.09, 13.64], [4.08, 11.19, 13.71], [0.0, 17.21, 13.78], [4.08, 14.95, 14.45], [2.04, 13.55, 15.93], [2.04, 11.29, 16.61], [2.04, 17.31, 16.67], [0.0, 14.41, 16.74], [4.08, 12.15, 17.42], [2.04, 10.75, 18.9], [4.08, 17.41, 19.57], [2.04, 14.51, 19.64], [0.0, 11.61, 19.71], [4.08, 9.36, 20.38], [0.01, 16.92, 21.87], [4.09, 14.63, 22.47], [2.06, 11.7, 22.67], [2.04, 17.77, 22.67], [2.05, 15.51, 23.26], [4.1, 13.97, 24.71], [0.04, 11.75, 25.44], [2.08, 9.23, 25.95], [2.06, 14.86, 25.54], [2.06, 12.71, 26.94], [0.06, 2.28, 39.05], [0.06, 0.79, 37.03], [0.06, 2.28, 34.86], [0.05, 0.74, 32.69], [0.05, 2.27, 30.59], [0.04, 0.94, 28.42], [2.1, 3.76, 39.05], [2.1, 2.28, 37.03], [2.09, 3.76, 34.86], [2.09, 2.24, 32.69], [2.09, 3.78, 30.66], [2.08, 2.34, 28.72], [0.06, 5.25, 39.05], [0.06, 3.76, 37.03], [0.06, 5.25, 34.86], [0.05, 3.74, 32.76], [0.05, 5.23, 30.68], [0.03, 3.78, 28.18], [2.1, 6.73, 39.05], [2.1, 5.25, 37.03], [2.09, 6.74, 34.86], [2.09, 5.26, 32.75], [2.09, 6.78, 30.7], [2.08, 5.29, 28.65], [0.06, 8.22, 39.05], [0.06, 6.73, 37.03], [0.06, 8.22, 34.86], [0.05, 6.8, 32.74], [0.05, 8.28, 30.51], [0.05, 6.64, 28.72], [2.1, 9.7, 39.05], [2.1, 8.22, 37.03], [2.09, 9.71, 34.86], [2.09, 8.31, 32.69], [2.1, 9.72, 30.4], [2.1, 8.05, 28.42], [0.06, 11.19, 39.05], [0.06, 9.71, 37.03], [0.06, 11.19, 34.86], [0.06, 9.78, 32.61], [0.06, 11.19, 30.33], [0.05, 9.61, 28.2], [2.1, 12.68, 39.05], [2.1, 11.19, 37.03], [2.09, 12.68, 34.86], [2.1, 11.23, 32.6], [2.1, 12.66, 30.43], [2.1, 11.15, 28.22], [0.06, 14.16, 39.05], [0.06, 12.68, 37.03], [0.06, 14.17, 34.86], [0.06, 12.68, 32.62], [0.06, 14.14, 30.44], [0.06, 12.72, 28.24], [2.1, 15.65, 39.05], [2.1, 14.16, 37.03], [2.09, 15.65, 34.86], [2.1, 14.15, 32.64], [2.09, 15.67, 30.44], [2.1, 14.17, 28.43], [0.06, 17.13, 39.05], [0.06, 15.65, 37.03], [0.06, 17.14, 34.86], [0.06, 15.6, 32.64], [0.05, 17.13, 30.44], [0.05, 15.7, 28.37], [2.1, 0.79, 39.05], [2.1, 17.13, 37.03], [2.09, 0.79, 34.86], [2.09, 17.08, 32.67], [2.09, 0.72, 30.54], [2.09, 17.24, 28.23]], "largest_force_eV_per_A": 0.066}, "run_times": ["structure search with the learned potential PET-MAD and D3 (142 atoms): 140 s on 16 vCPUs (Intel Xeon).", "r²SCAN+rVV10 potentials and edges of a bulk crystal in our DFT code (5 atoms): 6 s on 16 vCPUs (AMD EPYC).", "HSE06 band edges of a bulk crystal in our DFT code (5 atoms): 37 s on 16 vCPUs (Intel Xeon).", "r²SCAN+rVV10 relaxation of a slab in our DFT code, 3 runs (70 to 142 atoms): 133 to 1,742 s each on 16 vCPUs (Intel Xeon).", "r²SCAN+rVV10 single point of a slab in our DFT code, 3 runs (70 to 142 atoms): 46 to 925 s each on 16 vCPUs (AMD EPYC, Intel Xeon)."]}